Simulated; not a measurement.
{"formula": "CaNbF6", "space_group": "P-1", "property": "Bader charges", "method": {"name": "r²SCAN, with Bader's analysis of the density", "program": "our DFT code", "known_error": "In our tests on over 100 crystals, our DFT code's and VASP's mean charges of an element differed by 0.01 e in the median, and by about 0.3 e at most, in perchlorates, where our DFT code's match a calculation with all the electrons."}, "notes": ["A Bader charge is not an oxidation state: in a salt it's usually smaller, and in an alloy it also counts how the atoms share the space.", "Our own script averages the atoms' charges, and gives any maximum of the density on a bond between two like atoms of a non-metal or metalloid to those atoms.", "The remaining notes are on the crystal's structure and ground state.", "The crystal's structure is within 0.1 Å of space group C2/m.", "r²SCAN can choose the wrong magnetic order, or give one to a crystal that really has none."], "caution": "The crystal's structure or ground state is in some doubt; see the notes after the results.", "values": {"mean_charges_e": {"Ca": 1.72, "Nb": 2.76, "F": -0.75}, "mean_basin_volumes_Å3": {"Ca": 12.0, "Nb": 10.6, "F": 17.4}}, "structure": {"cell": {"a": 5.858, "b": 5.866, "c": 5.868, "alpha": 62.59, "beta": 62.58, "gamma": 62.62}, "sites": [["Ca", "1a", 0, 0, 0], ["Nb", "1h", 0.5, 0.5, 0.5], ["F", "2i", 0.2578, 0.7441, 0.2747], ["F", "2i", 0.2614, 0.2718, 0.7525], ["F", "2i", 0.2731, 0.7369, 0.7321]], "relaxed_in": "r²SCAN", "starting_structure": "a guess, made by putting other elements into another crystal's structure, and relaxing or resizing it with learned potentials"}, "ground_state": {"method": "r²SCAN", "program": "our DFT code", "energy_above_hull_meV_per_atom": 28, "magnetic_order": "ferromagnetic", "kind_of_order_is_decided_in_this_method": false}, "notes_on_the_results": {"notes": ["The basins leave out 16% of the cell, where the density is under 0.001 electrons per bohr³.", "The remaining notes are on the crystal's structure and ground state.", "The crystal's relaxation began in space group R-3 with 8 atoms in the primitive cell, and didn't keep that symmetry.", "The magnetic order is undecided, since the lowest states are too close to rank with confidence.", "The gap depends on the order: in r²SCAN and on the same k-points, another state, with opposed spins and no net moment, has a gap that is 0.05 eV wider.", "Without a U, the gap in r²SCAN of a compound with moments on an open d shell can be several times too narrow."]}, "run_times": {"this_property": ["Our DFT code, r²SCAN single point with Bader charges (16 atoms, 126 k-points, spin-polarised): 32 s on 16 vCPUs (AMD EPYC)."]}}